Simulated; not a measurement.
{"series": "Reactions with NH3 in the gas: oxidative addition, by its N–H", "what_changes": "the precursor, which may be a fragment of one or the product of its earlier exchanges, and may never have been made", "about": "These values are gathered from the members' own records, and the series may have further members that aren't given here. A pair of members is compared in the methods that have both. The methods disagree on it if two put it in opposite orders, each by more than any stated margin, and it's otherwise too close to tell if one is within that margin. Signs are counted likewise. A percentage is null where the mean size is within the margin. Agreement between methods doesn't show that they're right.", "quantities": [{"quantity": "the reaction's enthalpy at 298 K, in kJ/mol", "methods_and_checks": ["Single points in def2-TZVPD in PySCF, on ωB97X-D3(BJ) structures (or in a few cases ωB97X-V's) that the learned potential OrbMol-v2 proposed, with harmonic thermal terms. Each is one reaction of free molecules in the gas, which was listed by rule, and the pair may react faster in another way. Against measurements on small molecules, ωB97M-V missed three of our five marks. Its reaction enthalpies are off by 7 kJ/mol on average (8%) in 27 cases with no transition metal, which passed, and by 20 (24%) in 14 with one, which missed. Its 16 rates of abstraction are off threefold on average, which passed. Its 12 other rates are off twentyfold, and their changes between like cases by 106%, which missed. The worst are its only two of transition metals: Ti(NMe2)4 with NH3 is ten million times too slow, for no known reason, and Fe(CO)4 with H2, which changes spin, 20,000 times too fast. Its 20 activation energies are off by 7 kJ/mol (42%), which missed. In that order CCSD(T), which lacks that Ti case, is off by 6%, 16%, elevenfold, eightfold and 21%. Four more cases have no calculated rate. Nearly all the rates are of silanes and germanes, and none is of Mo, W, Ru, Rh or Ir, nor of an exchange between centres, a silylation, an addition to an oxo or a transfer of O."], "members": [{"member": "Co(CH2CHCH2)(CO)2 + NH3 → CoH(CH2CHCH2)(NH2)(CO)2", "note": "Its own record has doubts.", "ωB97M-V": 94.6, "PW6B95-D3(BJ)": 108.8, "PBE0-D3(BJ)": 104.8, "r²SCAN-D4": 82.4}, {"member": "Co(CO)2(NO) + NH3 → CoH(NH2)(CO)2(NO)", "note": "Its own record has doubts.", "ωB97M-V": 90.7, "PW6B95-D3(BJ)": 102.6, "PBE0-D3(BJ)": 103.0, "r²SCAN-D4": 84.8}, {"member": "Co(CO)3 + NH3 → CoH(NH2)(CO)3", "note": "Its own record has doubts.", "ωB97M-V": 46.9, "PW6B95-D3(BJ)": 56.0, "PBE0-D3(BJ)": 50.7, "r²SCAN-D4": 15.0}, {"member": "CoCp(CO) + NH3 → CoH(NH2)Cp(CO) (Cp is cyclopentadienyl, C5H5) (CoCp(CO) as a triplet)", "note": "Its own record has doubts.", "ωB97M-V": 72.2, "PW6B95-D3(BJ)": 80.5, "PBE0-D3(BJ)": 76.3, "r²SCAN-D4": 13.7}, {"member": "Ir(C2H4)(acac) + NH3 → IrH(C2H4)(acac)(NH2) (acac is acetylacetonate, C5H7O2)", "note": "Its own record has doubts.", "ωB97M-V": -116.1, "PW6B95-D3(BJ)": -109.4, "PBE0-D3(BJ)": -119.9, "r²SCAN-D4": -137.5}, {"member": "Ir(C2H4)Cp + NH3 → IrH(C2H4)(NH2)Cp (Cp is cyclopentadienyl, C5H5)", "note": "Its own record has doubts.", "ωB97M-V": -74.0, "PW6B95-D3(BJ)": -61.7, "PBE0-D3(BJ)": -70.7, "r²SCAN-D4": -82.2}, {"member": "Ir(CH2CHCH2)(CO)2 + NH3 → IrH(CH2CHCH2)(NH2)(CO)2", "note": "Its own record has doubts.", "ωB97M-V": 41.7, "PW6B95-D3(BJ)": 56.8, "PBE0-D3(BJ)": 46.6, "r²SCAN-D4": 36.4}, {"member": "Ir(CH2CHCH2)(CO)3 + NH3 → IrH(CH2CHCH2)(NH2)(CO)3", "note": "Its own record has doubts.", "ωB97M-V": 78.9, "PW6B95-D3(BJ)": 92.2, "PBE0-D3(BJ)": 90.7, "r²SCAN-D4": 81.9}, {"member": "Ir(EtCp) + NH3 → IrH(EtCp)(NH2) (EtCp is ethylcyclopentadienyl, C7H9) (Ir(EtCp) as a triplet)", "note": "Its own record has doubts.", "ωB97M-V": -293.6, "PW6B95-D3(BJ)": -293.9, "PBE0-D3(BJ)": -298.0, "r²SCAN-D4": -306.1}, {"member": "Ir(EtCp)(CO) + NH3 → IrH(EtCp)(NH2)(CO) (EtCp is ethylcyclopentadienyl, C7H9) (Ir(EtCp)(CO) as a triplet)", "note": "Its own record has doubts.", "ωB97M-V": -141.6, "PW6B95-D3(BJ)": -133.9, "PBE0-D3(BJ)": -139.9, "r²SCAN-D4": -142.9}, {"member": "Ir(Me-amd)(CO) + NH3 → IrH(Me-amd)(NH2)(CO) (Me-amd is N,N'-dimethylacetamidinate, C4H9N2)", "note": "Its own record has doubts.", "ωB97M-V": -123.9, "PW6B95-D3(BJ)": -115.5, "PBE0-D3(BJ)": -128.4, "r²SCAN-D4": -141.3}, {"member": "Ir(Me-amd)(CO)2 + NH3 → IrH(Me-amd)(NH2)(CO)2 (Me-amd is N,N'-dimethylacetamidinate, C4H9N2)", "note": "Its own record has doubts.", "ωB97M-V": 37.0, "PW6B95-D3(BJ)": 53.0, "PBE0-D3(BJ)": 43.1, "r²SCAN-D4": 30.2}, {"member": "Ir(MeCp) + NH3 → IrH(MeCp)(NH2) (MeCp is methylcyclopentadienyl, C6H7) (Ir(MeCp) as a triplet)", "note": "Its own record has doubts.", "ωB97M-V": -292.4, "PW6B95-D3(BJ)": -293.2, "PBE0-D3(BJ)": -297.1, "r²SCAN-D4": -305.1}, {"member": "Ir(acac) + NH3 → IrH(acac)(NH2) (acac is acetylacetonate, C5H7O2)", "note": "Its own record has doubts.", "ωB97M-V": -204.9, "PW6B95-D3(BJ)": -199.3, "PBE0-D3(BJ)": -206.1, "r²SCAN-D4": -218.8}, {"member": "Ir(acac)(CO) + NH3 → IrH(acac)(NH2)(CO) (acac is acetylacetonate, C5H7O2)", "note": "Its own record has doubts.", "ωB97M-V": -129.3, "PW6B95-D3(BJ)": -119.9, "PBE0-D3(BJ)": -131.0, "r²SCAN-D4": -144.0}, {"member": "Ir(acac)(CO)2 + NH3 → IrH(acac)(NH2)(CO)2 (acac is acetylacetonate, C5H7O2)", "note": "Its own record has doubts.", "ωB97M-V": 54.5, "PW6B95-D3(BJ)": 69.4, "PBE0-D3(BJ)": 59.5, "r²SCAN-D4": 44.6}, {"member": "Ir(acac)(cod) + NH3 → IrH(acac)(NH2)(cod) (acac is acetylacetonate, C5H7O2) (cod is 1,5-cyclooctadiene, C8H12)", "note": "Its own record has doubts.", "ωB97M-V": 52.6, "PW6B95-D3(BJ)": 65.9, "PBE0-D3(BJ)": 58.1, "r²SCAN-D4": 40.0}, {"member": "Ir(hfac)(CO) + NH3 → IrH(hfac)(NH2)(CO) (hfac is hexafluoroacetylacetonate, C5HO2F6)", "note": "Its own record has doubts.", "ωB97M-V": -137.8, "PW6B95-D3(BJ)": -128.7, "PBE0-D3(BJ)": -139.7, "r²SCAN-D4": -153.4}, {"member": "Ir(hfac)(CO)2 + NH3 → IrH(hfac)(NH2)(CO)2 (hfac is hexafluoroacetylacetonate, C5HO2F6)", "note": "Its own record has doubts.", "ωB97M-V": 43.3, "PW6B95-D3(BJ)": 58.4, "PBE0-D3(BJ)": 49.0, "r²SCAN-D4": 34.0}, {"member": "IrCl(CO)2 + NH3 → IrH(NH2)Cl(CO)2", "note": "Its own record has doubts.", "ωB97M-V": -51.2, "PW6B95-D3(BJ)": -37.4, "PBE0-D3(BJ)": -46.3, "r²SCAN-D4": -56.0}, {"member": "IrCl(CO)3 + NH3 → IrH(NH2)Cl(CO)3", "note": "Its own record has doubts.", "ωB97M-V": 54.4, "PW6B95-D3(BJ)": 73.3, "PBE0-D3(BJ)": 63.0, "r²SCAN-D4": 55.8}, {"member": "IrCl3 + NH3 → IrH(NH2)Cl3 (IrCl3 as a triplet)", "note": "Its own record has doubts.", "ωB97M-V": -43.3, "PW6B95-D3(BJ)": -39.4, "PBE0-D3(BJ)": -48.7, "r²SCAN-D4": -62.8}, {"member": "IrCp + NH3 → IrH(NH2)Cp (Cp is cyclopentadienyl, C5H5) (IrCp as a triplet)", "note": "Its own record has doubts.", "ωB97M-V": -289.9, "PW6B95-D3(BJ)": -292.4, "PBE0-D3(BJ)": -296.8, "r²SCAN-D4": -307.0}, {"member": "IrCp(CO) + NH3 → IrH(NH2)Cp(CO) (Cp is cyclopentadienyl, C5H5) (IrCp(CO) as a triplet)", "note": "Its own record has doubts.", "ωB97M-V": -130.8, "PW6B95-D3(BJ)": -124.1, "PBE0-D3(BJ)": -130.2, "r²SCAN-D4": -133.8}, {"member": "IrH(CO)3 + NH3 → IrH2(NH2)(CO)3", "note": "Its own record has doubts.", "ωB97M-V": 17.0, "PW6B95-D3(BJ)": 36.9, "PBE0-D3(BJ)": 25.7, "r²SCAN-D4": 16.9}, {"member": "Mo(C6H6)(CO)2 + NH3 → MoH(C6H6)(NH2)(CO)2 (C6H6 is benzene, C6H6)", "note": "Its own record has doubts.", "ωB97M-V": -32.5, "PW6B95-D3(BJ)": -19.8, "PBE0-D3(BJ)": -23.3, "r²SCAN-D4": -36.9}, {"member": "Mo(CH2CHCH2)Cp(CO) + NH3 → MoH(CH2CHCH2)(NH2)Cp(CO) (Cp is cyclopentadienyl, C5H5)", "note": "Its own record has doubts.", "ωB97M-V": 6.1, "PW6B95-D3(BJ)": 0.7, "PBE0-D3(BJ)": -10.2, "r²SCAN-D4": -25.3}, {"member": "Mo(CH2CHCHCH2)2 + NH3 → MoH(CH2CHCHCH2)2(NH2) (Mo(CH2CHCHCH2)2 as a triplet)", "note": "Its own record has doubts.", "ωB97M-V": -92.6, "PW6B95-D3(BJ)": -96.5, "PBE0-D3(BJ)": -88.3, "r²SCAN-D4": -105.5}, {"member": "Mo(EtCp)2 + NH3 → MoH(EtCp)2(NH2) (EtCp is ethylcyclopentadienyl, C7H9) (Mo(EtCp)2 as a triplet)", "note": "Its own record has doubts.", "ωB97M-V": -39.1, "PW6B95-D3(BJ)": -49.7, "PBE0-D3(BJ)": -43.1, "r²SCAN-D4": -62.6}, {"member": "MoBr4 + NH3 → MoH(NH2)Br4 (MoBr4 as a triplet)", "note": "Its own record has doubts.", "ωB97M-V": 119.1, "PW6B95-D3(BJ)": 101.3, "PBE0-D3(BJ)": 96.1, "r²SCAN-D4": 74.8}, {"member": "MoCl4 + NH3 → MoH(NH2)Cl4 (MoCl4 as a triplet)", "note": "Its own record has doubts.", "ωB97M-V": 126.8, "PW6B95-D3(BJ)": 110.1, "PBE0-D3(BJ)": 104.9, "r²SCAN-D4": 77.3}, {"member": "MoCp(CO)(NO) + NH3 → MoH(NH2)Cp(CO)(NO) (Cp is cyclopentadienyl, C5H5)", "note": "Its own record has doubts.", "ωB97M-V": -46.1, "PW6B95-D3(BJ)": -40.6, "PBE0-D3(BJ)": -47.3, "r²SCAN-D4": -62.2}, {"member": "MoCp2 + NH3 → MoH(NH2)Cp2 (Cp is cyclopentadienyl, C5H5) (MoCp2 as a triplet)", "note": "Its own record has doubts.", "ωB97M-V": -28.6, "PW6B95-D3(BJ)": -40.1, "PBE0-D3(BJ)": -34.7, "r²SCAN-D4": -52.8}, {"member": "MoHCp(CO)2 + NH3 → MoH2(NH2)Cp(CO)2 (Cp is cyclopentadienyl, C5H5)", "note": "Its own record has doubts.", "ωB97M-V": -13.3, "PW6B95-D3(BJ)": -6.0, "PBE0-D3(BJ)": -11.7, "r²SCAN-D4": -23.6}, {"member": "MoI4 + NH3 → MoH(NH2)I4 (MoI4 as a triplet)", "note": "Its own record has doubts.", "ωB97M-V": 110.0, "PW6B95-D3(BJ)": 91.4, "PBE0-D3(BJ)": 87.3, "r²SCAN-D4": 74.1}, {"member": "NbCp(CO)3 + NH3 → NbH(NH2)Cp(CO)3 (Cp is cyclopentadienyl, C5H5)", "note": "Its own record has doubts.", "ωB97M-V": -46.6, "PW6B95-D3(BJ)": -27.8, "PBE0-D3(BJ)": -19.8, "r²SCAN-D4": -23.6}, {"member": "NbHCp2 + NH3 → NbH2(NH2)Cp2 (Cp is cyclopentadienyl, C5H5) (NbHCp2 as a triplet)", "note": "Its own record has doubts.", "ωB97M-V": -28.4, "PW6B95-D3(BJ)": -40.9, "PBE0-D3(BJ)": -32.8, "r²SCAN-D4": -46.4}, {"member": "Ni(CO)3 + NH3 → NiH(NH2)(CO)3", "note": "Its own record has doubts.", "ωB97M-V": 144.5, "PW6B95-D3(BJ)": 155.6, "PBE0-D3(BJ)": 151.0, "r²SCAN-D4": 131.8}, {"member": "NiCl2 + NH3 → NiH(NH2)Cl2 (NiCl2 as a triplet)", "note": "Its own record has doubts.", "ωB97M-V": 213.6, "PW6B95-D3(BJ)": 206.3, "PBE0-D3(BJ)": 198.0, "r²SCAN-D4": 123.5}, {"member": "Pt(CH2CHCH2)2 + NH3 → PtH(CH2CHCH2)2(NH2)", "note": "Its own record has doubts.", "ωB97M-V": 129.5, "PW6B95-D3(BJ)": 135.3, "PBE0-D3(BJ)": 124.8, "r²SCAN-D4": 106.1}, {"member": "Pt(CH3)2 + NH3 → PtH(CH3)2(NH2)", "note": "Its own record has doubts.", "ωB97M-V": 18.3, "PW6B95-D3(BJ)": 27.3, "PBE0-D3(BJ)": 15.1, "r²SCAN-D4": 0.1}, {"member": "Pt(CH3)2(CO) + NH3 → PtH(CH3)2(NH2)(CO)", "note": "Its own record has doubts.", "ωB97M-V": 47.6, "PW6B95-D3(BJ)": 58.7, "PBE0-D3(BJ)": 46.7, "r²SCAN-D4": 31.9}, {"member": "Pt(CH3)2(CO)2 + NH3 → PtH(CH3)2(NH2)(CO)2", "note": "Its own record has doubts.", "ωB97M-V": 152.5, "PW6B95-D3(BJ)": 163.9, "PBE0-D3(BJ)": 155.5, "r²SCAN-D4": 142.6}, {"member": "Pt(CH3)2(cod) + NH3 → PtH(CH3)2(NH2)(cod) (cod is 1,5-cyclooctadiene, C8H12)", "note": "Its own record has doubts.", "ωB97M-V": 127.1, "PW6B95-D3(BJ)": 136.4, "PBE0-D3(BJ)": 131.9, "r²SCAN-D4": 117.3}, {"member": "Pt(acac)2 + NH3 → PtH(acac)2(NH2) (acac is acetylacetonate, C5H7O2)", "note": "Its own record has doubts.", "ωB97M-V": 96.5, "PW6B95-D3(BJ)": 104.0, "PBE0-D3(BJ)": 90.3, "r²SCAN-D4": 65.5}, {"member": "PtCl2(CO) + NH3 → PtH(NH2)Cl2(CO)", "note": "Its own record has doubts.", "ωB97M-V": 26.7, "PW6B95-D3(BJ)": 32.3, "PBE0-D3(BJ)": 22.4, "r²SCAN-D4": 5.8}, {"member": "PtCl2(CO)2 + NH3 → PtH(NH2)Cl2(CO)2", "ωB97M-V": 160.2, "PW6B95-D3(BJ)": 174.8, "PBE0-D3(BJ)": 171.9, "r²SCAN-D4": 163.9}, {"member": "Rh(C2H4)(acac) + NH3 → RhH(C2H4)(acac)(NH2) (acac is acetylacetonate, C5H7O2)", "note": "Its own record has doubts.", "ωB97M-V": -16.2, "PW6B95-D3(BJ)": -11.4, "PBE0-D3(BJ)": -21.8, "r²SCAN-D4": -53.9}, {"member": "Rh(C2H4)2(acac) + NH3 → RhH(C2H4)2(acac)(NH2) (acac is acetylacetonate, C5H7O2)", "note": "Its own record has doubts.", "ωB97M-V": 106.7, "PW6B95-D3(BJ)": 120.6, "PBE0-D3(BJ)": 115.5, "r²SCAN-D4": 99.2}, {"member": "Rh(C2H4)Cp + NH3 → RhH(C2H4)(NH2)Cp (Cp is cyclopentadienyl, C5H5)", "note": "Its own record has doubts.", "ωB97M-V": -4.8, "PW6B95-D3(BJ)": 1.6, "PBE0-D3(BJ)": -7.3, "r²SCAN-D4": -32.0}, {"member": "Rh(CH2CHCH2)(CO) + NH3 → RhH(CH2CHCH2)(NH2)(CO)", "note": "Its own record has doubts.", "ωB97M-V": 10.1, "PW6B95-D3(BJ)": 20.8, "PBE0-D3(BJ)": 8.6, "r²SCAN-D4": -19.8}, {"member": "Rh(CH2CHCH2)(CO)2 + NH3 → RhH(CH2CHCH2)(NH2)(CO)2", "note": "Its own record has doubts.", "ωB97M-V": 121.1, "PW6B95-D3(BJ)": 130.9, "PBE0-D3(BJ)": 123.4, "r²SCAN-D4": 101.0}, {"member": "Rh(EtCp) + NH3 → RhH(EtCp)(NH2) (EtCp is ethylcyclopentadienyl, C7H9) (Rh(EtCp) as a triplet)", "note": "Its own record has doubts.", "ωB97M-V": -110.9, "PW6B95-D3(BJ)": -117.0, "PBE0-D3(BJ)": -126.8, "r²SCAN-D4": -174.5}, {"member": "Rh(EtCp)(CO) + NH3 → RhH(EtCp)(NH2)(CO) (EtCp is ethylcyclopentadienyl, C7H9)", "note": "Its own record has doubts.", "ωB97M-V": -48.5, "PW6B95-D3(BJ)": -42.1, "PBE0-D3(BJ)": -53.8, "r²SCAN-D4": -78.2}, {"member": "Rh(Me-amd)(CO) + NH3 → RhH(Me-amd)(NH2)(CO) (Me-amd is N,N'-dimethylacetamidinate, C4H9N2)", "note": "Its own record has doubts.", "ωB97M-V": -24.9, "PW6B95-D3(BJ)": -20.6, "PBE0-D3(BJ)": -32.9, "r²SCAN-D4": -60.4}, {"member": "Rh(Me-amd)(CO)2 + NH3 → RhH(Me-amd)(NH2)(CO)2 (Me-amd is N,N'-dimethylacetamidinate, C4H9N2)", "note": "Its own record has doubts.", "ωB97M-V": 106.8, "PW6B95-D3(BJ)": 118.3, "PBE0-D3(BJ)": 111.1, "r²SCAN-D4": 87.8}, {"member": "Rh(MeCp) + NH3 → RhH(MeCp)(NH2) (MeCp is methylcyclopentadienyl, C6H7) (Rh(MeCp) as a triplet)", "note": "Its own record has doubts.", "ωB97M-V": -109.2, "PW6B95-D3(BJ)": -115.7, "PBE0-D3(BJ)": -125.3, "r²SCAN-D4": -173.4}, {"member": "Rh(acac) + NH3 → RhH(acac)(NH2) (acac is acetylacetonate, C5H7O2) (Rh(acac) as a triplet)", "note": "Its own record has doubts.", "ωB97M-V": -58.4, "PW6B95-D3(BJ)": -69.0, "PBE0-D3(BJ)": -73.7, "r²SCAN-D4": -126.1}, {"member": "Rh(acac)(CO) + NH3 → RhH(acac)(NH2)(CO) (acac is acetylacetonate, C5H7O2)", "note": "Its own record has doubts.", "ωB97M-V": -28.4, "PW6B95-D3(BJ)": -22.0, "PBE0-D3(BJ)": -33.6, "r²SCAN-D4": -63.0}, {"member": "Rh(acac)(cod) + NH3 → RhH(acac)(NH2)(cod) (acac is acetylacetonate, C5H7O2) (cod is 1,5-cyclooctadiene, C8H12)", "note": "Its own record has doubts.", "ωB97M-V": 116.8, "PW6B95-D3(BJ)": 128.5, "PBE0-D3(BJ)": 125.0, "r²SCAN-D4": 100.8}, {"member": "Rh(hfac)(CO) + NH3 → RhH(hfac)(NH2)(CO) (hfac is hexafluoroacetylacetonate, C5HO2F6)", "note": "Its own record has doubts.", "ωB97M-V": -31.4, "PW6B95-D3(BJ)": -26.3, "PBE0-D3(BJ)": -38.6, "r²SCAN-D4": -70.7}, {"member": "Rh(hfac)(CO)2 + NH3 → RhH(hfac)(NH2)(CO)2 (hfac is hexafluoroacetylacetonate, C5HO2F6)", "note": "Its own record has doubts.", "ωB97M-V": 113.6, "PW6B95-D3(BJ)": 125.8, "PBE0-D3(BJ)": 118.0, "r²SCAN-D4": 90.5}, {"member": "RhCl(CO) + NH3 → RhH(NH2)Cl(CO) (RhCl(CO) as a triplet)", "note": "Its own record has doubts.", "ωB97M-V": -7.6, "PW6B95-D3(BJ)": -15.5, "PBE0-D3(BJ)": -20.9, "r²SCAN-D4": -65.5}, {"member": "RhCl(CO)2 + NH3 → RhH(NH2)Cl(CO)2", "note": "Its own record has doubts.", "ωB97M-V": 31.4, "PW6B95-D3(BJ)": 39.7, "PBE0-D3(BJ)": 32.3, "r²SCAN-D4": 7.1}, {"member": "RhCl(PF3) + NH3 → RhH(NH2)Cl(PF3) (RhCl(PF3) as a triplet)", "note": "Its own record has doubts.", "ωB97M-V": -20.8, "PW6B95-D3(BJ)": -26.1, "PBE0-D3(BJ)": -33.0, "r²SCAN-D4": -76.2}, {"member": "RhCl(PF3)2 + NH3 → RhH(NH2)Cl(PF3)2", "note": "Its own record has doubts.", "ωB97M-V": 22.2, "PW6B95-D3(BJ)": 28.3, "PBE0-D3(BJ)": 16.8, "r²SCAN-D4": -8.2}, {"member": "RhCl3 + NH3 → RhH(NH2)Cl3 (RhH(NH2)Cl3 as a triplet)", "note": "Its own record has doubts.", "ωB97M-V": 56.8, "PW6B95-D3(BJ)": 37.8, "PBE0-D3(BJ)": 17.6, "r²SCAN-D4": -29.9}, {"member": "RhCp + NH3 → RhH(NH2)Cp (Cp is cyclopentadienyl, C5H5) (RhCp as a triplet)", "note": "Its own record has doubts.", "ωB97M-V": -100.9, "PW6B95-D3(BJ)": -108.0, "PBE0-D3(BJ)": -117.4, "r²SCAN-D4": -165.8}, {"member": "RhH(CO)3 + NH3 → RhH2(NH2)(CO)3", "note": "Its own record has doubts.", "ωB97M-V": 89.0, "PW6B95-D3(BJ)": 104.8, "PBE0-D3(BJ)": 96.7, "r²SCAN-D4": 75.2}, {"member": "RhH(PF3)3 + NH3 → RhH2(NH2)(PF3)3", "note": "Its own record has doubts.", "ωB97M-V": 84.2, "PW6B95-D3(BJ)": 98.7, "PBE0-D3(BJ)": 84.4, "r²SCAN-D4": 63.6}, {"member": "Ru(C2H5)Cp(CO) + NH3 → RuH(C2H5)(NH2)Cp(CO) (Cp is cyclopentadienyl, C5H5)", "note": "Its own record has doubts.", "ωB97M-V": 80.1, "PW6B95-D3(BJ)": 83.6, "PBE0-D3(BJ)": 75.7, "r²SCAN-D4": 52.9}, {"member": "Ru(C6H6) + NH3 → RuH(C6H6)(NH2) (C6H6 is benzene, C6H6) (Ru(C6H6) as a triplet)", "note": "Its own record has doubts.", "ωB97M-V": -149.8, "PW6B95-D3(BJ)": -151.3, "PBE0-D3(BJ)": -156.1, "r²SCAN-D4": -192.7}, {"member": "Ru(CH2CHCH2)2 + NH3 → RuH(CH2CHCH2)2(NH2)", "note": "Its own record has doubts.", "ωB97M-V": -35.9, "PW6B95-D3(BJ)": -31.4, "PBE0-D3(BJ)": -41.7, "r²SCAN-D4": -67.8}, {"member": "Ru(CH2CHCHCH2)(CO)2 + NH3 → RuH(CH2CHCHCH2)(NH2)(CO)2", "note": "Its own record has doubts.", "ωB97M-V": 24.0, "PW6B95-D3(BJ)": 35.8, "PBE0-D3(BJ)": 33.7, "r²SCAN-D4": 18.8}, {"member": "Ru(CH3)Cp(CO) + NH3 → RuH(CH3)(NH2)Cp(CO) (Cp is cyclopentadienyl, C5H5)", "note": "Its own record has doubts.", "ωB97M-V": 20.6, "PW6B95-D3(BJ)": 24.5, "PBE0-D3(BJ)": 13.0, "r²SCAN-D4": -6.5}, {"member": "Ru(CO)3 + NH3 → RuH(NH2)(CO)3", "note": "Its own record has doubts.", "ωB97M-V": -126.9, "PW6B95-D3(BJ)": -108.6, "PBE0-D3(BJ)": -115.9, "r²SCAN-D4": -130.5}, {"member": "Ru(CO)4 + NH3 → RuH(NH2)(CO)4", "note": "Its own record has doubts.", "ωB97M-V": -25.1, "PW6B95-D3(BJ)": 3.1, "PBE0-D3(BJ)": -3.2, "r²SCAN-D4": -13.0}, {"member": "Ru(Me-amd)2(CO) + NH3 → RuH(Me-amd)2(NH2)(CO) (Me-amd is N,N'-dimethylacetamidinate, C4H9N2)", "note": "Its own record has doubts.", "ωB97M-V": 67.3, "PW6B95-D3(BJ)": 72.0, "PBE0-D3(BJ)": 61.6, "r²SCAN-D4": 33.2}, {"member": "Ru(PhEt) + NH3 → RuH(PhEt)(NH2) (PhEt is ethylbenzene, C8H10) (Ru(PhEt) as a triplet)", "note": "Its own record has doubts.", "ωB97M-V": -156.6, "PW6B95-D3(BJ)": -158.6, "PBE0-D3(BJ)": -162.5, "r²SCAN-D4": -197.9}, {"member": "Ru(acac)2(CO) + NH3 → RuH(acac)2(NH2)(CO) (acac is acetylacetonate, C5H7O2)", "note": "Its own record has doubts.", "ωB97M-V": 123.2, "PW6B95-D3(BJ)": 130.6, "PBE0-D3(BJ)": 119.0, "r²SCAN-D4": 87.2}, {"member": "Ru(chd)(CO)2 + NH3 → RuH(NH2)(chd)(CO)2 (chd is 1,3-cyclohexadiene, C6H8)", "note": "Its own record has doubts.", "ωB97M-V": 24.0, "PW6B95-D3(BJ)": 29.3, "PBE0-D3(BJ)": 23.1, "r²SCAN-D4": 5.7}, {"member": "Ru(cod)(CO)2 + NH3 → RuH(NH2)(cod)(CO)2 (cod is 1,5-cyclooctadiene, C8H12)", "note": "Its own record has doubts.", "ωB97M-V": -10.5, "PW6B95-D3(BJ)": 13.8, "PBE0-D3(BJ)": 10.3, "r²SCAN-D4": 6.0}, {"member": "Ru(cymene) + NH3 → RuH(cymene)(NH2) (cymene is p-cymene, C10H14) (Ru(cymene) as a triplet)", "note": "Its own record has doubts.", "ωB97M-V": -163.7, "PW6B95-D3(BJ)": -164.6, "PBE0-D3(BJ)": -169.6, "r²SCAN-D4": -205.0}, {"member": "Ru(dmbd)(CO)2 + NH3 → RuH(dmbd)(NH2)(CO)2 (dmbd is 2,3-dimethylbutadiene, C6H10)", "note": "Its own record has doubts.", "ωB97M-V": 35.1, "PW6B95-D3(BJ)": 45.0, "PBE0-D3(BJ)": 43.3, "r²SCAN-D4": 22.8}, {"member": "Ru(tmm)(CO)2 + NH3 → RuH(NH2)(tmm)(CO)2 (tmm is trimethylenemethane, C4H6)", "note": "Its own record has doubts.", "ωB97M-V": 93.5, "PW6B95-D3(BJ)": 100.1, "PBE0-D3(BJ)": 87.5, "r²SCAN-D4": 70.6}, {"member": "RuCl2(CO)2 + NH3 → RuH(NH2)Cl2(CO)2", "note": "Its own record has doubts.", "ωB97M-V": 56.8, "PW6B95-D3(BJ)": 65.5, "PBE0-D3(BJ)": 62.9, "r²SCAN-D4": 45.3}, {"member": "TaHCp2 + NH3 → TaH2(NH2)Cp2 (Cp is cyclopentadienyl, C5H5) (TaHCp2 as a triplet)", "note": "Its own record has doubts.", "ωB97M-V": -85.5, "PW6B95-D3(BJ)": -94.6, "PBE0-D3(BJ)": -82.8, "r²SCAN-D4": -89.5}, {"member": "W(CO)5 + NH3 → WH(NH2)(CO)5", "note": "Its own record has doubts.", "ωB97M-V": -10.1, "PW6B95-D3(BJ)": 15.6, "PBE0-D3(BJ)": 15.5, "r²SCAN-D4": 16.7}, {"member": "WCp2 + NH3 → WH(NH2)Cp2 (Cp is cyclopentadienyl, C5H5) (WCp2 as a triplet)", "note": "Its own record has doubts.", "ωB97M-V": -102.8, "PW6B95-D3(BJ)": -112.0, "PBE0-D3(BJ)": -104.1, "r²SCAN-D4": -111.3}], "agreement": {"margin": 4.0, "all methods": {"on_each_member's_sign": {"agree": 79, "disagree": 7, "too_close_to_tell": 3}, "on_each_pair's_order": {"agree": 3550, "disagree": 191, "too_close_to_tell": 175}}, "PW6B95-D3(BJ) against ωB97M-V": {"on_each_member's_sign": {"agree": 84, "disagree": 2, "too_close_to_tell": 3}, "on_each_pair's_order": {"agree": 3713, "disagree": 54, "too_close_to_tell": 149}, "mean_difference": 5.63, "mean_absolute_difference_as_percent_of_the_mean_size": 12.1, "mean_absolute_difference_in_changes_between_members_as_percent_of_their_mean_size": 9.5}, "PBE0-D3(BJ) against ωB97M-V": {"on_each_member's_sign": {"agree": 85, "disagree": 3, "too_close_to_tell": 1}, "on_each_pair's_order": {"agree": 3708, "disagree": 59, "too_close_to_tell": 149}, "mean_difference": -0.947, "mean_absolute_difference_as_percent_of_the_mean_size": 9.6, "mean_absolute_difference_in_changes_between_members_as_percent_of_their_mean_size": 9.7}, "r²SCAN-D4 against ωB97M-V": {"on_each_member's_sign": {"agree": 81, "disagree": 7, "too_close_to_tell": 1}, "on_each_pair's_order": {"agree": 3585, "disagree": 173, "too_close_to_tell": 158}, "mean_difference": -22.1, "mean_absolute_difference_as_percent_of_the_mean_size": 29.2, "mean_absolute_difference_in_changes_between_members_as_percent_of_their_mean_size": 19.6}}}, {"quantity": "the enthalpy of the fastest path's highest saddle over the free reactants at 298 K, in kJ/mol", "methods_and_checks": ["Single points in def2-TZVPD in PySCF, on ωB97X-D3(BJ) structures (or in a few cases ωB97X-V's) that the learned potential OrbMol-v2 proposed, with harmonic thermal terms. Each is one reaction of free molecules in the gas, which was listed by rule, and the pair may react faster in another way. Against measurements on small molecules, ωB97M-V missed three of our five marks. Its reaction enthalpies are off by 7 kJ/mol on average (8%) in 27 cases with no transition metal, which passed, and by 20 (24%) in 14 with one, which missed. Its 16 rates of abstraction are off threefold on average, which passed. Its 12 other rates are off twentyfold, and their changes between like cases by 106%, which missed. The worst are its only two of transition metals: Ti(NMe2)4 with NH3 is ten million times too slow, for no known reason, and Fe(CO)4 with H2, which changes spin, 20,000 times too fast. Its 20 activation energies are off by 7 kJ/mol (42%), which missed. In that order CCSD(T), which lacks that Ti case, is off by 6%, 16%, elevenfold, eightfold and 21%. Four more cases have no calculated rate. Nearly all the rates are of silanes and germanes, and none is of Mo, W, Ru, Rh or Ir, nor of an exchange between centres, a silylation, an addition to an oxo or a transfer of O."], "members": [{"member": "Co(CH2CHCH2)(CO)2 + NH3 → CoH(CH2CHCH2)(NH2)(CO)2", "note": "Its own record has doubts.", "ωB97M-V": 141.3, "PW6B95-D3(BJ)": 155.8, "PBE0-D3(BJ)": 149.4, "r²SCAN-D4": 125.5}, {"member": "Co(CO)2(NO) + NH3 → CoH(NH2)(CO)2(NO)", "note": "Its own record has doubts.", "ωB97M-V": 140.1, "PW6B95-D3(BJ)": 145.9, "PBE0-D3(BJ)": 139.1, "r²SCAN-D4": 97.1}, {"member": "Co(CO)3 + NH3 → CoH(NH2)(CO)3", "note": "Its own record has doubts.", "ωB97M-V": 91.3, "PW6B95-D3(BJ)": 98.9, "PBE0-D3(BJ)": 90.3, "r²SCAN-D4": 58.1}, {"member": "CoCp(CO) + NH3 → CoH(NH2)Cp(CO) (Cp is cyclopentadienyl, C5H5) (CoCp(CO) as a triplet)", "note": "Its own record has doubts.", "ωB97M-V": 104.3, "PW6B95-D3(BJ)": 109.7, "PBE0-D3(BJ)": 104.0, "r²SCAN-D4": 45.3}, {"member": "Ir(C2H4)(acac) + NH3 → IrH(C2H4)(acac)(NH2) (acac is acetylacetonate, C5H7O2)", "note": "Its own record has doubts.", "ωB97M-V": -54.3, "PW6B95-D3(BJ)": -52.1, "PBE0-D3(BJ)": -64.3, "r²SCAN-D4": -78.3}, {"member": "Ir(C2H4)Cp + NH3 → IrH(C2H4)(NH2)Cp (Cp is cyclopentadienyl, C5H5)", "note": "Its own record has doubts.", "ωB97M-V": -6.6, "PW6B95-D3(BJ)": 0.8, "PBE0-D3(BJ)": -12.0, "r²SCAN-D4": -21.2}, {"member": "Ir(CH2CHCH2)(CO)2 + NH3 → IrH(CH2CHCH2)(NH2)(CO)2", "note": "Its own record has doubts.", "ωB97M-V": 136.7, "PW6B95-D3(BJ)": 145.8, "PBE0-D3(BJ)": 133.1, "r²SCAN-D4": 120.9}, {"member": "Ir(CH2CHCH2)(CO)3 + NH3 → IrH(CH2CHCH2)(NH2)(CO)3", "note": "Its own record has doubts.", "ωB97M-V": 181.3, "PW6B95-D3(BJ)": 187.8, "PBE0-D3(BJ)": 181.9, "r²SCAN-D4": 170.6}, {"member": "Ir(EtCp) + NH3 → IrH(EtCp)(NH2) (EtCp is ethylcyclopentadienyl, C7H9) (Ir(EtCp) as a triplet)", "note": "Its own record has doubts.", "ωB97M-V": -67.6, "PW6B95-D3(BJ)": -69.1, "PBE0-D3(BJ)": -79.0, "r²SCAN-D4": -89.2}, {"member": "Ir(EtCp)(CO) + NH3 → IrH(EtCp)(NH2)(CO) (EtCp is ethylcyclopentadienyl, C7H9) (Ir(EtCp)(CO) as a triplet)", "note": "Its own record has doubts.", "ωB97M-V": -42.6, "PW6B95-D3(BJ)": -39.9, "PBE0-D3(BJ)": -48.3, "r²SCAN-D4": -48.0}, {"member": "Ir(Me-amd)(CO) + NH3 → IrH(Me-amd)(NH2)(CO) (Me-amd is N,N'-dimethylacetamidinate, C4H9N2)", "note": "Its own record has doubts.", "ωB97M-V": -48.4, "PW6B95-D3(BJ)": -45.4, "PBE0-D3(BJ)": -59.1, "r²SCAN-D4": -69.7}, {"member": "Ir(Me-amd)(CO)2 + NH3 → IrH(Me-amd)(NH2)(CO)2 (Me-amd is N,N'-dimethylacetamidinate, C4H9N2)", "note": "Its own record has doubts.", "ωB97M-V": 147.6, "PW6B95-D3(BJ)": 155.4, "PBE0-D3(BJ)": 142.1, "r²SCAN-D4": 127.9}, {"member": "Ir(MeCp) + NH3 → IrH(MeCp)(NH2) (MeCp is methylcyclopentadienyl, C6H7) (Ir(MeCp) as a triplet)", "note": "Its own record has doubts.", "ωB97M-V": -67.1, "PW6B95-D3(BJ)": -68.8, "PBE0-D3(BJ)": -78.6, "r²SCAN-D4": -88.8}, {"member": "Ir(acac) + NH3 → IrH(acac)(NH2) (acac is acetylacetonate, C5H7O2)", "note": "Its own record has doubts.", "ωB97M-V": -67.7, "PW6B95-D3(BJ)": -64.8, "PBE0-D3(BJ)": -75.6, "r²SCAN-D4": -84.9}, {"member": "Ir(acac)(CO) + NH3 → IrH(acac)(NH2)(CO) (acac is acetylacetonate, C5H7O2)", "note": "Its own record has doubts.", "ωB97M-V": -63.8, "PW6B95-D3(BJ)": -60.3, "PBE0-D3(BJ)": -72.6, "r²SCAN-D4": -82.8}, {"member": "Ir(acac)(CO)2 + NH3 → IrH(acac)(NH2)(CO)2 (acac is acetylacetonate, C5H7O2)", "note": "Its own record has doubts.", "ωB97M-V": 160.8, "PW6B95-D3(BJ)": 169.3, "PBE0-D3(BJ)": 156.5, "r²SCAN-D4": 143.8}, {"member": "Ir(acac)(cod) + NH3 → IrH(acac)(NH2)(cod) (acac is acetylacetonate, C5H7O2) (cod is 1,5-cyclooctadiene, C8H12)", "note": "Its own record has doubts.", "ωB97M-V": 136.5, "PW6B95-D3(BJ)": 146.0, "PBE0-D3(BJ)": 132.4, "r²SCAN-D4": 116.6}, {"member": "Ir(hfac)(CO) + NH3 → IrH(hfac)(NH2)(CO) (hfac is hexafluoroacetylacetonate, C5HO2F6)", "note": "Its own record has doubts.", "ωB97M-V": -71.2, "PW6B95-D3(BJ)": -68.8, "PBE0-D3(BJ)": -80.9, "r²SCAN-D4": -92.5}, {"member": "Ir(hfac)(CO)2 + NH3 → IrH(hfac)(NH2)(CO)2 (hfac is hexafluoroacetylacetonate, C5HO2F6)", "note": "Its own record has doubts.", "ωB97M-V": 137.1, "PW6B95-D3(BJ)": 145.0, "PBE0-D3(BJ)": 133.5, "r²SCAN-D4": 120.3}, {"member": "IrCl(CO)2 + NH3 → IrH(NH2)Cl(CO)2", "note": "Its own record has doubts.", "ωB97M-V": 11.6, "PW6B95-D3(BJ)": 17.8, "PBE0-D3(BJ)": 8.4, "r²SCAN-D4": -2.8}, {"member": "IrCl(CO)3 + NH3 → IrH(NH2)Cl(CO)3", "note": "Its own record has doubts.", "ωB97M-V": 166.3, "PW6B95-D3(BJ)": 176.4, "PBE0-D3(BJ)": 160.5, "r²SCAN-D4": 149.2}, {"member": "IrCl3 + NH3 → IrH(NH2)Cl3 (IrCl3 as a triplet)", "note": "Its own record has doubts.", "ωB97M-V": -5.2, "PW6B95-D3(BJ)": -8.6, "PBE0-D3(BJ)": -21.5, "r²SCAN-D4": -37.9}, {"member": "IrCp + NH3 → IrH(NH2)Cp (Cp is cyclopentadienyl, C5H5) (IrCp as a triplet)", "note": "Its own record has doubts.", "ωB97M-V": -69.5, "PW6B95-D3(BJ)": -72.8, "PBE0-D3(BJ)": -83.3, "r²SCAN-D4": -96.1}, {"member": "IrCp(CO) + NH3 → IrH(NH2)Cp(CO) (Cp is cyclopentadienyl, C5H5) (IrCp(CO) as a triplet)", "note": "Its own record has doubts.", "ωB97M-V": -45.1, "PW6B95-D3(BJ)": -43.4, "PBE0-D3(BJ)": -51.9, "r²SCAN-D4": -52.8}, {"member": "IrH(CO)3 + NH3 → IrH2(NH2)(CO)3", "note": "Its own record has doubts.", "ωB97M-V": 123.3, "PW6B95-D3(BJ)": 138.0, "PBE0-D3(BJ)": 121.7, "r²SCAN-D4": 112.6}, {"member": "Mo(C6H6)(CO)2 + NH3 → MoH(C6H6)(NH2)(CO)2 (C6H6 is benzene, C6H6)", "note": "Its own record has doubts.", "ωB97M-V": 43.0, "PW6B95-D3(BJ)": 42.6, "PBE0-D3(BJ)": 29.1, "r²SCAN-D4": 12.8}, {"member": "Mo(CH2CHCH2)Cp(CO) + NH3 → MoH(CH2CHCH2)(NH2)Cp(CO) (Cp is cyclopentadienyl, C5H5)", "note": "Its own record has doubts.", "ωB97M-V": 38.6, "PW6B95-D3(BJ)": 34.0, "PBE0-D3(BJ)": 21.0, "r²SCAN-D4": 8.9}, {"member": "Mo(CH2CHCHCH2)2 + NH3 → MoH(CH2CHCHCH2)2(NH2) (Mo(CH2CHCHCH2)2 as a triplet)", "note": "Its own record has doubts.", "ωB97M-V": 18.5, "PW6B95-D3(BJ)": 8.7, "PBE0-D3(BJ)": 13.0, "r²SCAN-D4": 3.3}, {"member": "Mo(EtCp)2 + NH3 → MoH(EtCp)2(NH2) (EtCp is ethylcyclopentadienyl, C7H9) (Mo(EtCp)2 as a triplet)", "note": "Its own record has doubts.", "ωB97M-V": 74.2, "PW6B95-D3(BJ)": 59.2, "PBE0-D3(BJ)": 63.1, "r²SCAN-D4": 48.5}, {"member": "MoBr4 + NH3 → MoH(NH2)Br4 (MoBr4 as a triplet)", "note": "Its own record has doubts.", "ωB97M-V": 174.0, "PW6B95-D3(BJ)": 159.3, "PBE0-D3(BJ)": 155.4, "r²SCAN-D4": 141.1}, {"member": "MoCl4 + NH3 → MoH(NH2)Cl4 (MoCl4 as a triplet)", "note": "Its own record has doubts.", "ωB97M-V": 177.7, "PW6B95-D3(BJ)": 163.7, "PBE0-D3(BJ)": 159.6, "r²SCAN-D4": 139.0}, {"member": "MoCp(CO)(NO) + NH3 → MoH(NH2)Cp(CO)(NO) (Cp is cyclopentadienyl, C5H5)", "note": "Its own record has doubts.", "ωB97M-V": 13.8, "PW6B95-D3(BJ)": 11.6, "PBE0-D3(BJ)": -2.4, "r²SCAN-D4": -15.7}, {"member": "MoCp2 + NH3 → MoH(NH2)Cp2 (Cp is cyclopentadienyl, C5H5) (MoCp2 as a triplet)", "note": "Its own record has doubts.", "ωB97M-V": 74.7, "PW6B95-D3(BJ)": 59.4, "PBE0-D3(BJ)": 62.5, "r²SCAN-D4": 46.6}, {"member": "MoHCp(CO)2 + NH3 → MoH2(NH2)Cp(CO)2 (Cp is cyclopentadienyl, C5H5)", "note": "Its own record has doubts.", "ωB97M-V": 26.9, "PW6B95-D3(BJ)": 28.1, "PBE0-D3(BJ)": 18.7, "r²SCAN-D4": 6.3}, {"member": "MoI4 + NH3 → MoH(NH2)I4 (MoI4 as a triplet)", "note": "Its own record has doubts.", "ωB97M-V": 168.0, "PW6B95-D3(BJ)": 152.4, "PBE0-D3(BJ)": 149.3, "r²SCAN-D4": 144.0}, {"member": "NbCp(CO)3 + NH3 → NbH(NH2)Cp(CO)3 (Cp is cyclopentadienyl, C5H5)", "note": "Its own record has doubts.", "ωB97M-V": 30.5, "PW6B95-D3(BJ)": 29.8, "PBE0-D3(BJ)": 24.9, "r²SCAN-D4": 15.5}, {"member": "NbHCp2 + NH3 → NbH2(NH2)Cp2 (Cp is cyclopentadienyl, C5H5) (NbHCp2 as a triplet)", "note": "Its own record has doubts.", "ωB97M-V": 57.4, "PW6B95-D3(BJ)": 43.8, "PBE0-D3(BJ)": 45.5, "r²SCAN-D4": 35.1}, {"member": "NiCl2 + NH3 → NiH(NH2)Cl2 (NiCl2 as a triplet)", "note": "Its own record has doubts.", "ωB97M-V": 215.0, "PW6B95-D3(BJ)": 211.1, "PBE0-D3(BJ)": 204.4, "r²SCAN-D4": 131.8}, {"member": "Pt(CH2CHCH2)2 + NH3 → PtH(CH2CHCH2)2(NH2)", "note": "Its own record has doubts.", "ωB97M-V": 180.2, "PBE0-D3(BJ)": 171.6, "r²SCAN-D4": 153.6}, {"member": "Pt(CH3)2 + NH3 → PtH(CH3)2(NH2)", "note": "Its own record has doubts.", "ωB97M-V": 67.1, "PW6B95-D3(BJ)": 72.4, "PBE0-D3(BJ)": 59.6, "r²SCAN-D4": 45.3}, {"member": "Pt(CH3)2(CO) + NH3 → PtH(CH3)2(NH2)(CO)", "note": "Its own record has doubts.", "ωB97M-V": 95.6, "PW6B95-D3(BJ)": 104.9, "PBE0-D3(BJ)": 92.9, "r²SCAN-D4": 77.9}, {"member": "Pt(CH3)2(CO)2 + NH3 → PtH(CH3)2(NH2)(CO)2", "note": "Its own record has doubts.", "ωB97M-V": 277.6, "PW6B95-D3(BJ)": 281.3, "PBE0-D3(BJ)": 265.8, "r²SCAN-D4": 249.2}, {"member": "Pt(CH3)2(cod) + NH3 → PtH(CH3)2(NH2)(cod) (cod is 1,5-cyclooctadiene, C8H12)", "note": "Its own record has doubts.", "ωB97M-V": 198.0, "PW6B95-D3(BJ)": 200.5, "PBE0-D3(BJ)": 200.1, "r²SCAN-D4": 188.4}, {"member": "Pt(acac)2 + NH3 → PtH(acac)2(NH2) (acac is acetylacetonate, C5H7O2)", "note": "Its own record has doubts.", "ωB97M-V": 170.1, "PBE0-D3(BJ)": 162.9, "r²SCAN-D4": 145.5}, {"member": "PtCl2(CO) + NH3 → PtH(NH2)Cl2(CO)", "note": "Its own record has doubts.", "ωB97M-V": 45.3, "PW6B95-D3(BJ)": 50.3, "PBE0-D3(BJ)": 40.8, "r²SCAN-D4": 25.5}, {"member": "Rh(C2H4)(acac) + NH3 → RhH(C2H4)(acac)(NH2) (acac is acetylacetonate, C5H7O2)", "note": "Its own record has doubts.", "ωB97M-V": 9.4, "PW6B95-D3(BJ)": 11.4, "PBE0-D3(BJ)": -0.3, "r²SCAN-D4": -27.9}, {"member": "Rh(C2H4)2(acac) + NH3 → RhH(C2H4)2(acac)(NH2) (acac is acetylacetonate, C5H7O2)", "note": "Its own record has doubts.", "ωB97M-V": 159.5, "PW6B95-D3(BJ)": 170.4, "PBE0-D3(BJ)": 157.3, "r²SCAN-D4": 139.7}, {"member": "Rh(C2H4)Cp + NH3 → RhH(C2H4)(NH2)Cp (Cp is cyclopentadienyl, C5H5)", "note": "Its own record has doubts.", "ωB97M-V": 31.6, "PW6B95-D3(BJ)": 34.7, "PBE0-D3(BJ)": 23.2, "r²SCAN-D4": 1.0}, {"member": "Rh(CH2CHCH2)(CO) + NH3 → RhH(CH2CHCH2)(NH2)(CO)", "note": "Its own record has doubts.", "ωB97M-V": 29.9, "PW6B95-D3(BJ)": 36.3, "PBE0-D3(BJ)": 23.4, "r²SCAN-D4": -2.8}, {"member": "Rh(CH2CHCH2)(CO)2 + NH3 → RhH(CH2CHCH2)(NH2)(CO)2", "note": "Its own record has doubts.", "ωB97M-V": 171.2, "PW6B95-D3(BJ)": 177.8, "PBE0-D3(BJ)": 167.8, "r²SCAN-D4": 145.4}, {"member": "Rh(EtCp) + NH3 → RhH(EtCp)(NH2) (EtCp is ethylcyclopentadienyl, C7H9) (Rh(EtCp) as a triplet)", "note": "Its own record has doubts.", "ωB97M-V": 24.4, "PW6B95-D3(BJ)": 17.4, "PBE0-D3(BJ)": 4.0, "r²SCAN-D4": -34.6}, {"member": "Rh(EtCp)(CO) + NH3 → RhH(EtCp)(NH2)(CO) (EtCp is ethylcyclopentadienyl, C7H9)", "note": "Its own record has doubts.", "ωB97M-V": 4.9, "PW6B95-D3(BJ)": 8.8, "PBE0-D3(BJ)": -3.6, "r²SCAN-D4": -23.0}, {"member": "Rh(Me-amd)(CO) + NH3 → RhH(Me-amd)(NH2)(CO) (Me-amd is N,N'-dimethylacetamidinate, C4H9N2)", "note": "Its own record has doubts.", "ωB97M-V": 9.6, "PW6B95-D3(BJ)": 12.3, "PBE0-D3(BJ)": -0.9, "r²SCAN-D4": -25.9}, {"member": "Rh(Me-amd)(CO)2 + NH3 → RhH(Me-amd)(NH2)(CO)2 (Me-amd is N,N'-dimethylacetamidinate, C4H9N2)", "note": "Its own record has doubts.", "ωB97M-V": 176.2, "PW6B95-D3(BJ)": 182.0, "PBE0-D3(BJ)": 171.5, "r²SCAN-D4": 150.7}, {"member": "Rh(MeCp) + NH3 → RhH(MeCp)(NH2) (MeCp is methylcyclopentadienyl, C6H7) (Rh(MeCp) as a triplet)", "note": "Its own record has doubts.", "ωB97M-V": 23.8, "PW6B95-D3(BJ)": 16.9, "PBE0-D3(BJ)": 3.4, "r²SCAN-D4": -35.4}, {"member": "Rh(acac) + NH3 → RhH(acac)(NH2) (acac is acetylacetonate, C5H7O2) (Rh(acac) as a triplet)", "note": "Its own record has doubts.", "ωB97M-V": 3.0, "PW6B95-D3(BJ)": -6.4, "PBE0-D3(BJ)": -12.2, "r²SCAN-D4": -53.7}, {"member": "Rh(acac)(CO) + NH3 → RhH(acac)(NH2)(CO) (acac is acetylacetonate, C5H7O2)", "note": "Its own record has doubts.", "ωB97M-V": 1.9, "PW6B95-D3(BJ)": 5.1, "PBE0-D3(BJ)": -7.3, "r²SCAN-D4": -32.4}, {"member": "Rh(acac)(cod) + NH3 → RhH(acac)(NH2)(cod) (acac is acetylacetonate, C5H7O2) (cod is 1,5-cyclooctadiene, C8H12)", "note": "Its own record has doubts.", "ωB97M-V": 166.0, "PW6B95-D3(BJ)": 173.6, "PBE0-D3(BJ)": 163.5, "r²SCAN-D4": 138.6}, {"member": "Rh(hfac)(CO) + NH3 → RhH(hfac)(NH2)(CO) (hfac is hexafluoroacetylacetonate, C5HO2F6)", "note": "Its own record has doubts.", "ωB97M-V": -1.5, "PW6B95-D3(BJ)": 0.4, "PBE0-D3(BJ)": -12.3, "r²SCAN-D4": -40.0}, {"member": "Rh(hfac)(CO)2 + NH3 → RhH(hfac)(NH2)(CO)2 (hfac is hexafluoroacetylacetonate, C5HO2F6)", "note": "Its own record has doubts.", "ωB97M-V": 164.6, "PW6B95-D3(BJ)": 172.3, "PBE0-D3(BJ)": 162.6, "r²SCAN-D4": 139.6}, {"member": "RhCl(CO) + NH3 → RhH(NH2)Cl(CO) (RhCl(CO) as a triplet)", "note": "Its own record has doubts.", "ωB97M-V": 44.5, "PW6B95-D3(BJ)": 34.8, "PBE0-D3(BJ)": 26.0, "r²SCAN-D4": -11.4}, {"member": "RhCl(CO)2 + NH3 → RhH(NH2)Cl(CO)2", "note": "Its own record has doubts.", "ωB97M-V": 56.5, "PW6B95-D3(BJ)": 60.9, "PBE0-D3(BJ)": 52.7, "r²SCAN-D4": 29.0}, {"member": "RhCl(PF3) + NH3 → RhH(NH2)Cl(PF3) (RhCl(PF3) as a triplet)", "note": "Its own record has doubts.", "ωB97M-V": 18.6, "PW6B95-D3(BJ)": 12.3, "PBE0-D3(BJ)": 4.9, "r²SCAN-D4": -31.1}, {"member": "RhCl(PF3)2 + NH3 → RhH(NH2)Cl(PF3)2", "note": "Its own record has doubts.", "ωB97M-V": 52.5, "PW6B95-D3(BJ)": 55.7, "PBE0-D3(BJ)": 44.9, "r²SCAN-D4": 22.1}, {"member": "RhCl3 + NH3 → RhH(NH2)Cl3 (RhH(NH2)Cl3 as a triplet)", "note": "Its own record has doubts.", "ωB97M-V": 75.6, "PW6B95-D3(BJ)": 57.8, "PBE0-D3(BJ)": 38.3, "r²SCAN-D4": -4.9}, {"member": "RhCp + NH3 → RhH(NH2)Cp (Cp is cyclopentadienyl, C5H5) (RhCp as a triplet)", "note": "Its own record has doubts.", "ωB97M-V": 26.5, "PW6B95-D3(BJ)": 19.0, "PBE0-D3(BJ)": 5.7, "r²SCAN-D4": -33.5}, {"member": "RhH(CO)3 + NH3 → RhH2(NH2)(CO)3", "note": "Its own record has doubts.", "ωB97M-V": 149.5, "PW6B95-D3(BJ)": 161.4, "PBE0-D3(BJ)": 150.6, "r²SCAN-D4": 130.1}, {"member": "RhH(PF3)3 + NH3 → RhH2(NH2)(PF3)3", "note": "Its own record has doubts.", "ωB97M-V": 127.2, "PW6B95-D3(BJ)": 136.8, "PBE0-D3(BJ)": 121.3, "r²SCAN-D4": 101.2}, {"member": "Ru(C2H5)Cp(CO) + NH3 → RuH(C2H5)(NH2)Cp(CO) (Cp is cyclopentadienyl, C5H5)", "note": "Its own record has doubts.", "ωB97M-V": 103.0, "PW6B95-D3(BJ)": 106.3, "PBE0-D3(BJ)": 96.3, "r²SCAN-D4": 76.8}, {"member": "Ru(C6H6) + NH3 → RuH(C6H6)(NH2) (C6H6 is benzene, C6H6) (Ru(C6H6) as a triplet)", "note": "Its own record has doubts.", "ωB97M-V": 19.4, "PW6B95-D3(BJ)": 16.1, "PBE0-D3(BJ)": 5.4, "r²SCAN-D4": -26.8}, {"member": "Ru(CH2CHCH2)2 + NH3 → RuH(CH2CHCH2)2(NH2)", "note": "Its own record has doubts.", "ωB97M-V": 20.2, "PW6B95-D3(BJ)": 22.3, "PBE0-D3(BJ)": 10.9, "r²SCAN-D4": -8.5}, {"member": "Ru(CH2CHCHCH2)(CO)2 + NH3 → RuH(CH2CHCHCH2)(NH2)(CO)2", "note": "Its own record has doubts.", "ωB97M-V": 88.6, "PW6B95-D3(BJ)": 101.9, "PBE0-D3(BJ)": 93.9, "r²SCAN-D4": 85.2}, {"member": "Ru(CH3)Cp(CO) + NH3 → RuH(CH3)(NH2)Cp(CO) (Cp is cyclopentadienyl, C5H5)", "note": "Its own record has doubts.", "ωB97M-V": 45.4, "PW6B95-D3(BJ)": 48.3, "PBE0-D3(BJ)": 35.0, "r²SCAN-D4": 17.9}, {"member": "Ru(CO)3 + NH3 → RuH(NH2)(CO)3", "note": "Its own record has doubts.", "ωB97M-V": -28.5, "PW6B95-D3(BJ)": -22.7, "PBE0-D3(BJ)": -31.2, "r²SCAN-D4": -45.4}, {"member": "Ru(CO)4 + NH3 → RuH(NH2)(CO)4", "note": "Its own record has doubts.", "ωB97M-V": 72.9, "PW6B95-D3(BJ)": 93.5, "PBE0-D3(BJ)": 82.5, "r²SCAN-D4": 70.0}, {"member": "Ru(Me-amd)2(CO) + NH3 → RuH(Me-amd)2(NH2)(CO) (Me-amd is N,N'-dimethylacetamidinate, C4H9N2)", "note": "Its own record has doubts.", "ωB97M-V": 89.0, "PW6B95-D3(BJ)": 95.7, "PBE0-D3(BJ)": 86.2, "r²SCAN-D4": 60.3}, {"member": "Ru(PhEt) + NH3 → RuH(PhEt)(NH2) (PhEt is ethylbenzene, C8H10) (Ru(PhEt) as a triplet)", "note": "Its own record has doubts.", "ωB97M-V": 17.1, "PW6B95-D3(BJ)": 14.1, "PBE0-D3(BJ)": 3.4, "r²SCAN-D4": -28.1}, {"member": "Ru(acac)2(CO) + NH3 → RuH(acac)2(NH2)(CO) (acac is acetylacetonate, C5H7O2)", "note": "Its own record has doubts.", "ωB97M-V": 203.7, "PW6B95-D3(BJ)": 206.6, "PBE0-D3(BJ)": 201.6, "r²SCAN-D4": 174.0}, {"member": "Ru(chd)(CO)2 + NH3 → RuH(NH2)(chd)(CO)2 (chd is 1,3-cyclohexadiene, C6H8)", "note": "Its own record has doubts.", "ωB97M-V": 90.6, "PW6B95-D3(BJ)": 105.1, "PBE0-D3(BJ)": 96.4, "r²SCAN-D4": 88.2}, {"member": "Ru(cod)(CO)2 + NH3 → RuH(NH2)(cod)(CO)2 (cod is 1,5-cyclooctadiene, C8H12)", "note": "Its own record has doubts.", "ωB97M-V": 72.1, "PW6B95-D3(BJ)": 92.6, "PBE0-D3(BJ)": 80.9, "r²SCAN-D4": 79.4}, {"member": "Ru(cymene) + NH3 → RuH(cymene)(NH2) (cymene is p-cymene, C10H14) (Ru(cymene) as a triplet)", "note": "Its own record has doubts.", "ωB97M-V": 13.9, "PW6B95-D3(BJ)": 10.9, "PBE0-D3(BJ)": 0.0, "r²SCAN-D4": -30.7}, {"member": "Ru(dmbd)(CO)2 + NH3 → RuH(dmbd)(NH2)(CO)2 (dmbd is 2,3-dimethylbutadiene, C6H10)", "note": "Its own record has doubts.", "ωB97M-V": 76.9, "PW6B95-D3(BJ)": 86.5, "PBE0-D3(BJ)": 75.2, "r²SCAN-D4": 60.5}, {"member": "Ru(tmm)(CO)2 + NH3 → RuH(NH2)(tmm)(CO)2 (tmm is trimethylenemethane, C4H6)", "note": "Its own record has doubts.", "ωB97M-V": 94.7, "PW6B95-D3(BJ)": 101.5, "PBE0-D3(BJ)": 88.8, "r²SCAN-D4": 72.5}, {"member": "RuCl2(CO)2 + NH3 → RuH(NH2)Cl2(CO)2", "note": "Its own record has doubts.", "ωB97M-V": 78.6, "PW6B95-D3(BJ)": 86.4, "PBE0-D3(BJ)": 81.3, "r²SCAN-D4": 67.0}, {"member": "TaHCp2 + NH3 → TaH2(NH2)Cp2 (Cp is cyclopentadienyl, C5H5) (TaHCp2 as a triplet)", "note": "Its own record has doubts.", "ωB97M-V": 34.0, "PW6B95-D3(BJ)": 20.0, "PBE0-D3(BJ)": 23.3, "r²SCAN-D4": 17.7}, {"member": "W(CO)5 + NH3 → WH(NH2)(CO)5", "note": "Its own record has doubts.", "ωB97M-V": 75.4, "PW6B95-D3(BJ)": 87.5, "PBE0-D3(BJ)": 83.6, "r²SCAN-D4": 76.6}, {"member": "WCp2 + NH3 → WH(NH2)Cp2 (Cp is cyclopentadienyl, C5H5) (WCp2 as a triplet)", "note": "Its own record has doubts.", "ωB97M-V": 39.8, "PW6B95-D3(BJ)": 22.9, "PBE0-D3(BJ)": 26.9, "r²SCAN-D4": 21.1}], "agreement": {"margin": 4.0, "all methods": {"on_each_member's_sign": {"agree": 65, "disagree": 15, "too_close_to_tell": 7}, "on_each_pair's_order": {"agree": 3347, "disagree": 181, "too_close_to_tell": 213}}, "PBE0-D3(BJ) against ωB97M-V": {"on_each_member's_sign": {"agree": 76, "disagree": 0, "too_close_to_tell": 11}, "on_each_pair's_order": {"agree": 3512, "disagree": 22, "too_close_to_tell": 207}, "mean_difference": -7.57, "mean_absolute_difference_as_percent_of_the_mean_size": 10.6, "mean_absolute_difference_in_changes_between_members_as_percent_of_their_mean_size": 9.2}, "r²SCAN-D4 against ωB97M-V": {"on_each_member's_sign": {"agree": 66, "disagree": 14, "too_close_to_tell": 7}, "on_each_pair's_order": {"agree": 3399, "disagree": 138, "too_close_to_tell": 204}, "mean_difference": -26.8, "mean_absolute_difference_as_percent_of_the_mean_size": 32.5, "mean_absolute_difference_in_changes_between_members_as_percent_of_their_mean_size": 18.8}, "PW6B95-D3(BJ) against ωB97M-V": {"on_each_member's_sign": {"agree": 81, "disagree": 0, "too_close_to_tell": 4}, "on_each_pair's_order": {"agree": 3341, "disagree": 34, "too_close_to_tell": 195}, "mean_difference": 1.9, "mean_absolute_difference_as_percent_of_the_mean_size": 8.9, "mean_absolute_difference_in_changes_between_members_as_percent_of_their_mean_size": 10.6}}}]}